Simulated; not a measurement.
{"series": "Thermal ALD on NiAl(100) with AlCl3 and then H2", "what_changes": "the metal's precursor", "about": "These values are gathered from the members' own records, and the series may have further members that aren't given here. A pair of members is compared in the methods that have both. The methods disagree on it if two put it in opposite orders, each by more than any stated margin, and it's otherwise too close to tell if one is within that margin. Signs are counted likewise. A percentage is null where the mean size is within the margin. Agreement between methods doesn't show that they're right.", "quantities": [{"quantity": "the lowest temperature at which the precursor by itself goes on depositing its metal, or a carbide, nitride, oxide or phosphide of it, in K", "methods_and_checks": ["Our own mean-field simulations of thermal ALD on one face of the film, every 25 °C from 50 to 650 °C, with rate constants from plane-wave DFT: rev-vdW-DF2's structures and vibrations, and each functional's single points. Doses are 10 Pa of the precursor for 2 s and 100 Pa of each co-reactant for 10 s. optB88-vdW is close kin to rev-vdW-DF2, and RPBE has no dispersion, which can give a molecule a false barrier to landing. The model has only the film's own surface and buries free carbon only where a quantity says so, so it can miss the decomposition that ends a real window. It assumes that by-products never return, so that an uphill cycle can run, that a dose of Si or B limits itself, and that just one layer of a compound film can react in a cycle, and mixes freely. It also assumes that H and a co-reactant's own species don't crowd the precursor's, though in DFT's layers they do. Many windows rest on that, so a note gives rev-vdW-DF2's value with shared crowding where it differs. Each cycle has its own list of steps, whose choice can change a carbon-bearing precursor's growth hundreds of times, and decide whether there is any. A full layer can jam, since a step's products need their whole size in it, which can give a false lack of growth. Growth can be very sensitive to those sizes: making one residue 7% smaller cut one cycle's a hundredfold, and giving fragments that differ only in H their own sizes, in place of one, moved some onsets by over 200 K, in several functionals alike. Growth counts as the film's where it's near its composition, the precursor doesn't go on depositing with its residues, and no one foreign solid stays favoured, with over one atom a nm² of its foreign elements on the face, through all the doses (in unlimited growth, the precursor's) of the last cycle, or of most of the last ones where they swing. One usually is after some dose, so a real film may be impure. Growth doesn't count as self-limited where a longer dose of the precursor, or of a co-reactant with Al or Zn, was found to raise the deposit steeply, to several layers. All four functionals put every checked deposition from a halide, a carbonyl or RuO4 too far uphill, by about half of its enthalpy's mean size, so a lack of growth, or etching, may be false even where they agree. This model missed our pass mark against published processes (70% of each outcome right, and temperatures within 50 K, better than guessing their median and 75% in order). So did an earlier version, whose cases guided its changes. It ran at its own doses, on flat faces, and is fitted to no case, but wasn't built blind to any. Growth counted, self-limited or not, at any temperature that the paper tried, unless one foreign solid stayed favoured. The figures are rev-vdW-DF2's. Its new cases are too few for a pass. Of 6 processes that grew the metal, it grew it in 3, but all of those are just old cases with one more dose. In 6 that grew an oxide or a nitride, it grew no metal, but nothing else either. For 7 precursors, its temperatures of decomposition were a mean 219 K from the published ones (42% of the absolute temperature; +162 K with its sign), or 120 K (23%; +40 K) if their carbon can become graphite, against 85 K for guessing their median. Many of the published ones are only upper bounds, and one is disputed. On the old cases, which are no test of the changes, it grew the metal in 19 of the 24 that did (RPBE in 4, and rev-vdW-DF2 in 2 if every adsorbate crowds every other), and wrongly in 3 of the 11 that didn't. It was off by 78 K (16%; +58 K) in 18 lowest reported temperatures of growth, against 47 K for guessing, and by 267 K (50%; +255 K) in 8 of decomposition, or 126 K (24%; +37 K) with graphite, against 86 K. Temperatures outside 50 to 650 °C count as those ends, and without graphite 9 of the 15 precursors didn't decompose below 650 °C. Most of the processes that grew the metal burn the ligands of Ru, Rh or Ir, and none confirms the model's growth from a chloride, or of a silicide or an aluminide. The model also missed our pass mark on published processes for Co, Cu, Ni, Pt, W and four nitrides, with no silicide or aluminide among them. They were listed beforehand, but the model was then changed after runs on closely related cycles, and a few weren't calculated. In rev-vdW-DF2 it grew the metal in 13 of 15 that did (7 if every adsorbate crowds every other, and 4 in RPBE), though two of those were only a Cu precursor's own decomposition. The count stayed at 13 until more of nitrogen's steps were added, which made it 14, but that came after these results had been seen, so the gain is no test. It grew the metal in just 2 of 12 more that had been set aside as poorer tests. It grew a conducting nitride in 2 of 10 that did, and only from 450 °C. Of 28 that gave an oxide, another nitride or nothing, it wrongly grew the conductor in 11 (4 with that crowding), and nothing in 14. With O₂ or O₃ as the only co-reactant, all 12 processes of Co, Cu, Ni and W really gave oxides, but it gave the metal in 7. It was off by a mean 122 K (23% of the absolute temperature; +89 K with its sign) in 11 lowest reported temperatures of growth, most of all on the nitrides, against 79 K for guessing their median. In 11 temperatures of decomposition, many only bounds and none on Cu or Ni, it was off by 264 K (51%; +264 K), or 135 K (26%; +84 K) with graphite, against 66 K. Those figures count as 650 °C the 2 that didn't grow below that, and the 7 that didn't decompose (1 with graphite)."], "members": [{"member": "Ni(CH2CHCH2)2", "note": "With shared crowding, 823 K. Any metal from the precursor by itself grows at this compound face's rates, though it would soon cover the face, so such growth may be false. The precursor's carbon has no sink in the model's main runs, so any that stays shuts the face, and limits the growth by assumption. A lack of deposition by the precursor alone, or a window's upper end, is therefore no sign that it's stable. In the other limit, if its carbon can also become graphite with no barrier, which may be too easy, the precursor alone first goes on depositing at 575 °C in rev-vdW-DF2. Only bare C atoms and chains become graphite, so any other fragments can jam the face, and delay that by over 100 K.", "rev-vdW-DF2": 848.0, "r²SCAN+rVV10": 923.0, "optB88-vdW": 848.0, "RPBE": 873.0}, {"member": "Ni(CH2CHCH2)Cp", "note": "Any metal from the precursor by itself grows at this compound face's rates, though it would soon cover the face, so such growth may be false. As the precursor lands, a ligand already lets go of much of its hold on the metal, so its binding includes that, and its first barriers aren't those of the whole molecule. Whether a search finds such a form is partly chance, and can make similar precursors' binding differ by over 2 eV. The precursor's carbon has no sink in the model's main runs, so any that stays shuts the face, and limits the growth by assumption. A lack of deposition by the precursor alone, or a window's upper end, is therefore no sign that it's stable. In the other limit, if its carbon can also become graphite with no barrier, which may be too easy, the precursor alone first goes on depositing at 450 °C in rev-vdW-DF2. Only bare C atoms and chains become graphite, so any other fragments can jam the face, and delay that by over 100 K.", "rev-vdW-DF2": 773.0, "r²SCAN+rVV10": 848.0, "optB88-vdW": 798.0, "RPBE": 823.0}, {"member": "Ni(CO)4", "note": "With shared crowding, 398 K. Any metal from the precursor by itself grows at this compound face's rates, though it would soon cover the face, so such growth may be false. The precursor's carbon has no sink in the model's main runs, so any that stays shuts the face, and limits the growth by assumption. A lack of deposition by the precursor alone, or a window's upper end, is therefore no sign that it's stable. In the other limit, if its carbon can also become graphite with no barrier, which may be too easy, the precursor alone first goes on depositing at 125 °C in rev-vdW-DF2. Only bare C atoms and chains become graphite, so any other fragments can jam the face, and delay that by over 100 K. Near or below the simulated amounts of O*, DFT's layers rebuild the face or react, so their saturation is unsure, and a real face may go on reacting.", "rev-vdW-DF2": 373.0, "r²SCAN+rVV10": 423.0, "optB88-vdW": 373.0, "RPBE": 523.0}, {"member": "Ni(EtCp)2", "note": "No temperature can be given in rev-vdW-DF2, r²SCAN+rVV10, optB88-vdW and RPBE. With shared crowding, 873 K. The precursor's carbon has no sink in the model's main runs, so any that stays shuts the face, and limits the growth by assumption. A lack of deposition by the precursor alone, or a window's upper end, is therefore no sign that it's stable. In the other limit, if its carbon can also become graphite with no barrier, which may be too easy, the precursor alone first goes on depositing at 400 °C in rev-vdW-DF2. Only bare C atoms and chains become graphite, so any other fragments can jam the face, and delay that by over 100 K."}, {"member": "Ni(Me-amd)2", "note": "Perhaps lower in rev-vdW-DF2. With shared crowding, 448 K. Any metal from the precursor by itself grows at this compound face's rates, though it would soon cover the face, so such growth may be false. As the precursor lands, a ligand already lets go of much of its hold on the metal, so its binding includes that, and its first barriers aren't those of the whole molecule. Whether a search finds such a form is partly chance, and can make similar precursors' binding differ by over 2 eV. The precursor's carbon has no sink in the model's main runs, so any that stays shuts the face, and limits the growth by assumption. A lack of deposition by the precursor alone, or a window's upper end, is therefore no sign that it's stable. In the other limit, if its carbon can also become graphite with no barrier, which may be too easy, the precursor alone first goes on depositing at 50 °C in rev-vdW-DF2. Only bare C atoms and chains become graphite, so any other fragments can jam the face, and delay that by over 100 K.", "r²SCAN+rVV10": 373.0, "optB88-vdW": 348.0, "RPBE": 348.0}, {"member": "Ni(acac)2", "note": "No temperature can be given in rev-vdW-DF2, r²SCAN+rVV10, optB88-vdW and RPBE. As the precursor lands, a ligand already lets go of much of its hold on the metal, so its binding includes that, and its first barriers aren't those of the whole molecule. Whether a search finds such a form is partly chance, and can make similar precursors' binding differ by over 2 eV. The precursor's carbon has no sink in the model's main runs, so any that stays shuts the face, and limits the growth by assumption. A lack of deposition by the precursor alone, or a window's upper end, is therefore no sign that it's stable. In the other limit, if its carbon can also become graphite with no barrier, which may be too easy, the precursor alone still stops up to 650 °C in rev-vdW-DF2. Other residues, or fragments that don't reach bare C, can still shut the face, so that is no sign of stability either. Near or below the simulated amounts of O*, DFT's layers rebuild the face or react, so their saturation is unsure, and a real face may go on reacting."}, {"member": "Ni(dmap)2", "note": "Perhaps lower in rev-vdW-DF2, r²SCAN+rVV10 and optB88-vdW. With shared crowding, 373 K. Any metal from the precursor by itself grows at this compound face's rates, though it would soon cover the face, so such growth may be false. As the precursor lands, a ligand already lets go of much of its hold on the metal, so its binding includes that, and its first barriers aren't those of the whole molecule. Whether a search finds such a form is partly chance, and can make similar precursors' binding differ by over 2 eV. The precursor's carbon has no sink in the model's main runs, so any that stays shuts the face, and limits the growth by assumption. A lack of deposition by the precursor alone, or a window's upper end, is therefore no sign that it's stable. In the other limit, if its carbon can also become graphite with no barrier, which may be too easy, the precursor alone first goes on depositing at 50 °C in rev-vdW-DF2. Only bare C atoms and chains become graphite, so any other fragments can jam the face, and delay that by over 100 K. Near or below the simulated amounts of O*, DFT's layers rebuild the face or react, so their saturation is unsure, and a real face may go on reacting.", "RPBE": 398.0}, {"member": "Ni(iPr-amd)2", "note": "No temperature can be given in rev-vdW-DF2, r²SCAN+rVV10, optB88-vdW and RPBE. The precursor's carbon has no sink in the model's main runs, so any that stays shuts the face, and limits the growth by assumption. A lack of deposition by the precursor alone, or a window's upper end, is therefore no sign that it's stable. In the other limit, if its carbon can also become graphite with no barrier, which may be too easy, the precursor alone still stops up to 650 °C in rev-vdW-DF2. Other residues, or fragments that don't reach bare C, can still shut the face, so that is no sign of stability either."}, {"member": "Ni(iPr-dad)2", "note": "No temperature can be given in rev-vdW-DF2, r²SCAN+rVV10, optB88-vdW and RPBE. The precursor's carbon has no sink in the model's main runs, so any that stays shuts the face, and limits the growth by assumption. A lack of deposition by the precursor alone, or a window's upper end, is therefore no sign that it's stable. In the other limit, if its carbon can also become graphite with no barrier, which may be too easy, the precursor alone still stops up to 650 °C in rev-vdW-DF2. Other residues, or fragments that don't reach bare C, can still shut the face, so that is no sign of stability either."}, {"member": "Ni(tmeda)Cl2", "note": "With shared crowding, 648 K. Any metal from the precursor by itself grows at this compound face's rates, though it would soon cover the face, so such growth may be false. As the precursor lands, a ligand already lets go of much of its hold on the metal, so its binding includes that, and its first barriers aren't those of the whole molecule. Whether a search finds such a form is partly chance, and can make similar precursors' binding differ by over 2 eV. The precursor's carbon has no sink in the model's main runs, so any that stays shuts the face, and limits the growth by assumption. A lack of deposition by the precursor alone, or a window's upper end, is therefore no sign that it's stable. In the other limit, if its carbon can also become graphite with no barrier, which may be too easy, the precursor alone first goes on depositing at 350 °C in rev-vdW-DF2. Only bare C atoms and chains become graphite, so any other fragments can jam the face, and delay that by over 100 K. Each functional takes free Ni(tmeda)Cl2 at its own lowest spin, with 0 unpaired electrons in rev-vdW-DF2, but 2 in r²SCAN+rVV10 and 2 in RPBE. On the face they all began from rev-vdW-DF2's spin, so one that favours another may bind it too weakly, by up to several tenths of an eV. Near or below the simulated amounts of C*, DFT's layers rebuild the face or react, so their saturation is unsure, and a real face may go on reacting.", "rev-vdW-DF2": 773.0, "r²SCAN+rVV10": 848.0, "optB88-vdW": 773.0, "RPBE": 848.0}, {"member": "NiCl2", "note": "For this halide the functionals may err downhill. rev-vdW-DF2's enthalpy of NiCl2(g) → Ni(s) + Cl2(g) at 25 °C is 0.29 eV, 63% under CCSD(T)'s 0.78 (which uses the metal's measured sublimation), and optB88-vdW's is near it. So their growth, above all by the precursor alone, may be false or begin too cold. Any metal from the precursor by itself grows at this compound face's rates, though it would soon cover the face, so such growth may be false. In rev-vdW-DF2 NiCl2's dose is over 10,000 times its vapour pressure at 50 to 275 °C, so it would probably just condense there. The model doesn't let it, so any growth there may be false.", "rev-vdW-DF2": 523.0, "r²SCAN+rVV10": 923.0, "optB88-vdW": 573.0, "RPBE": 898.0}, {"member": "NiCp(NO)", "note": "No temperature can be given in r²SCAN+rVV10 and optB88-vdW. With shared crowding, none. Any metal from the precursor by itself grows at this compound face's rates, though it would soon cover the face, so such growth may be false. As the precursor lands, a ligand already lets go of much of its hold on the metal, so its binding includes that, and its first barriers aren't those of the whole molecule. Whether a search finds such a form is partly chance, and can make similar precursors' binding differ by over 2 eV. The precursor's carbon has no sink in the model's main runs, so any that stays shuts the face, and limits the growth by assumption. A lack of deposition by the precursor alone, or a window's upper end, is therefore no sign that it's stable. In the other limit, if its carbon can also become graphite with no barrier, which may be too easy, the precursor alone still stops up to 650 °C in rev-vdW-DF2. Other residues, or fragments that don't reach bare C, can still shut the face, so that is no sign of stability either. Near or below the simulated amounts of O*, DFT's layers rebuild the face or react, so their saturation is unsure, and a real face may go on reacting.", "rev-vdW-DF2": 898.0, "RPBE": 923.0}]}, {"quantity": "the lowest temperature at which one dose of the precursor by itself leaves a C atom a nm² in broken ligands, in K", "methods_and_checks": ["Our own mean-field simulations of thermal ALD on one face of the film, every 25 °C from 50 to 650 °C, with rate constants from plane-wave DFT: rev-vdW-DF2's structures and vibrations, and each functional's single points. Doses are 10 Pa of the precursor for 2 s and 100 Pa of each co-reactant for 10 s. optB88-vdW is close kin to rev-vdW-DF2, and RPBE has no dispersion, which can give a molecule a false barrier to landing. The model has only the film's own surface and buries free carbon only where a quantity says so, so it can miss the decomposition that ends a real window. It assumes that by-products never return, so that an uphill cycle can run, that a dose of Si or B limits itself, and that just one layer of a compound film can react in a cycle, and mixes freely. It also assumes that H and a co-reactant's own species don't crowd the precursor's, though in DFT's layers they do. Many windows rest on that, so a note gives rev-vdW-DF2's value with shared crowding where it differs. Each cycle has its own list of steps, whose choice can change a carbon-bearing precursor's growth hundreds of times, and decide whether there is any. A full layer can jam, since a step's products need their whole size in it, which can give a false lack of growth. Growth can be very sensitive to those sizes: making one residue 7% smaller cut one cycle's a hundredfold, and giving fragments that differ only in H their own sizes, in place of one, moved some onsets by over 200 K, in several functionals alike. Growth counts as the film's where it's near its composition, the precursor doesn't go on depositing with its residues, and no one foreign solid stays favoured, with over one atom a nm² of its foreign elements on the face, through all the doses (in unlimited growth, the precursor's) of the last cycle, or of most of the last ones where they swing. One usually is after some dose, so a real film may be impure. Growth doesn't count as self-limited where a longer dose of the precursor, or of a co-reactant with Al or Zn, was found to raise the deposit steeply, to several layers. All four functionals put every checked deposition from a halide, a carbonyl or RuO4 too far uphill, by about half of its enthalpy's mean size, so a lack of growth, or etching, may be false even where they agree. This model missed our pass mark against published processes (70% of each outcome right, and temperatures within 50 K, better than guessing their median and 75% in order). So did an earlier version, whose cases guided its changes. It ran at its own doses, on flat faces, and is fitted to no case, but wasn't built blind to any. Growth counted, self-limited or not, at any temperature that the paper tried, unless one foreign solid stayed favoured. The figures are rev-vdW-DF2's. Its new cases are too few for a pass. Of 6 processes that grew the metal, it grew it in 3, but all of those are just old cases with one more dose. In 6 that grew an oxide or a nitride, it grew no metal, but nothing else either. For 7 precursors, its temperatures of decomposition were a mean 219 K from the published ones (42% of the absolute temperature; +162 K with its sign), or 120 K (23%; +40 K) if their carbon can become graphite, against 85 K for guessing their median. Many of the published ones are only upper bounds, and one is disputed. On the old cases, which are no test of the changes, it grew the metal in 19 of the 24 that did (RPBE in 4, and rev-vdW-DF2 in 2 if every adsorbate crowds every other), and wrongly in 3 of the 11 that didn't. It was off by 78 K (16%; +58 K) in 18 lowest reported temperatures of growth, against 47 K for guessing, and by 267 K (50%; +255 K) in 8 of decomposition, or 126 K (24%; +37 K) with graphite, against 86 K. Temperatures outside 50 to 650 °C count as those ends, and without graphite 9 of the 15 precursors didn't decompose below 650 °C. Most of the processes that grew the metal burn the ligands of Ru, Rh or Ir, and none confirms the model's growth from a chloride, or of a silicide or an aluminide. The model also missed our pass mark on published processes for Co, Cu, Ni, Pt, W and four nitrides, with no silicide or aluminide among them. They were listed beforehand, but the model was then changed after runs on closely related cycles, and a few weren't calculated. In rev-vdW-DF2 it grew the metal in 13 of 15 that did (7 if every adsorbate crowds every other, and 4 in RPBE), though two of those were only a Cu precursor's own decomposition. The count stayed at 13 until more of nitrogen's steps were added, which made it 14, but that came after these results had been seen, so the gain is no test. It grew the metal in just 2 of 12 more that had been set aside as poorer tests. It grew a conducting nitride in 2 of 10 that did, and only from 450 °C. Of 28 that gave an oxide, another nitride or nothing, it wrongly grew the conductor in 11 (4 with that crowding), and nothing in 14. With O₂ or O₃ as the only co-reactant, all 12 processes of Co, Cu, Ni and W really gave oxides, but it gave the metal in 7. It was off by a mean 122 K (23% of the absolute temperature; +89 K with its sign) in 11 lowest reported temperatures of growth, most of all on the nitrides, against 79 K for guessing their median. In 11 temperatures of decomposition, many only bounds and none on Cu or Ni, it was off by 264 K (51%; +264 K), or 135 K (26%; +84 K) with graphite, against 66 K. Those figures count as 650 °C the 2 that didn't grow below that, and the 7 that didn't decompose (1 with graphite)."], "members": [{"member": "Ni(CH2CHCH2)2", "note": "Perhaps lower in rev-vdW-DF2, r²SCAN+rVV10, optB88-vdW and RPBE. With shared crowding, 373 K. Any metal from the precursor by itself grows at this compound face's rates, though it would soon cover the face, so such growth may be false. The precursor's carbon has no sink in the model's main runs, so any that stays shuts the face, and limits the growth by assumption. A lack of deposition by the precursor alone, or a window's upper end, is therefore no sign that it's stable. In the other limit, if its carbon can also become graphite with no barrier, which may be too easy, the precursor alone first goes on depositing at 575 °C in rev-vdW-DF2. Only bare C atoms and chains become graphite, so any other fragments can jam the face, and delay that by over 100 K."}, {"member": "Ni(CH2CHCH2)Cp", "note": "Perhaps lower in rev-vdW-DF2, r²SCAN+rVV10, optB88-vdW and RPBE. With shared crowding, 423 K. Any metal from the precursor by itself grows at this compound face's rates, though it would soon cover the face, so such growth may be false. As the precursor lands, a ligand already lets go of much of its hold on the metal, so its binding includes that, and its first barriers aren't those of the whole molecule. Whether a search finds such a form is partly chance, and can make similar precursors' binding differ by over 2 eV. The precursor's carbon has no sink in the model's main runs, so any that stays shuts the face, and limits the growth by assumption. A lack of deposition by the precursor alone, or a window's upper end, is therefore no sign that it's stable. In the other limit, if its carbon can also become graphite with no barrier, which may be too easy, the precursor alone first goes on depositing at 450 °C in rev-vdW-DF2. Only bare C atoms and chains become graphite, so any other fragments can jam the face, and delay that by over 100 K."}, {"member": "Ni(CO)4", "note": "Perhaps lower in rev-vdW-DF2, optB88-vdW and RPBE. Any metal from the precursor by itself grows at this compound face's rates, though it would soon cover the face, so such growth may be false. The precursor's carbon has no sink in the model's main runs, so any that stays shuts the face, and limits the growth by assumption. A lack of deposition by the precursor alone, or a window's upper end, is therefore no sign that it's stable. In the other limit, if its carbon can also become graphite with no barrier, which may be too easy, the precursor alone first goes on depositing at 125 °C in rev-vdW-DF2. Only bare C atoms and chains become graphite, so any other fragments can jam the face, and delay that by over 100 K. Near or below the simulated amounts of O*, DFT's layers rebuild the face or react, so their saturation is unsure, and a real face may go on reacting.", "r²SCAN+rVV10": 373.0}, {"member": "Ni(EtCp)2", "note": "Perhaps lower in rev-vdW-DF2, r²SCAN+rVV10, optB88-vdW and RPBE. The precursor's carbon has no sink in the model's main runs, so any that stays shuts the face, and limits the growth by assumption. A lack of deposition by the precursor alone, or a window's upper end, is therefore no sign that it's stable. In the other limit, if its carbon can also become graphite with no barrier, which may be too easy, the precursor alone first goes on depositing at 400 °C in rev-vdW-DF2. Only bare C atoms and chains become graphite, so any other fragments can jam the face, and delay that by over 100 K."}, {"member": "Ni(Me-amd)2", "note": "Perhaps lower in rev-vdW-DF2, r²SCAN+rVV10, optB88-vdW and RPBE. Any metal from the precursor by itself grows at this compound face's rates, though it would soon cover the face, so such growth may be false. As the precursor lands, a ligand already lets go of much of its hold on the metal, so its binding includes that, and its first barriers aren't those of the whole molecule. Whether a search finds such a form is partly chance, and can make similar precursors' binding differ by over 2 eV. The precursor's carbon has no sink in the model's main runs, so any that stays shuts the face, and limits the growth by assumption. A lack of deposition by the precursor alone, or a window's upper end, is therefore no sign that it's stable. In the other limit, if its carbon can also become graphite with no barrier, which may be too easy, the precursor alone first goes on depositing at 50 °C in rev-vdW-DF2. Only bare C atoms and chains become graphite, so any other fragments can jam the face, and delay that by over 100 K."}, {"member": "Ni(acac)2", "note": "Perhaps lower in rev-vdW-DF2, r²SCAN+rVV10, optB88-vdW and RPBE. As the precursor lands, a ligand already lets go of much of its hold on the metal, so its binding includes that, and its first barriers aren't those of the whole molecule. Whether a search finds such a form is partly chance, and can make similar precursors' binding differ by over 2 eV. The precursor's carbon has no sink in the model's main runs, so any that stays shuts the face, and limits the growth by assumption. A lack of deposition by the precursor alone, or a window's upper end, is therefore no sign that it's stable. In the other limit, if its carbon can also become graphite with no barrier, which may be too easy, the precursor alone still stops up to 650 °C in rev-vdW-DF2. Other residues, or fragments that don't reach bare C, can still shut the face, so that is no sign of stability either. Near or below the simulated amounts of O*, DFT's layers rebuild the face or react, so their saturation is unsure, and a real face may go on reacting."}, {"member": "Ni(dmap)2", "note": "Perhaps lower in optB88-vdW. With shared crowding, 373 K. Any metal from the precursor by itself grows at this compound face's rates, though it would soon cover the face, so such growth may be false. As the precursor lands, a ligand already lets go of much of its hold on the metal, so its binding includes that, and its first barriers aren't those of the whole molecule. Whether a search finds such a form is partly chance, and can make similar precursors' binding differ by over 2 eV. The precursor's carbon has no sink in the model's main runs, so any that stays shuts the face, and limits the growth by assumption. A lack of deposition by the precursor alone, or a window's upper end, is therefore no sign that it's stable. In the other limit, if its carbon can also become graphite with no barrier, which may be too easy, the precursor alone first goes on depositing at 50 °C in rev-vdW-DF2. Only bare C atoms and chains become graphite, so any other fragments can jam the face, and delay that by over 100 K. Near or below the simulated amounts of O*, DFT's layers rebuild the face or react, so their saturation is unsure, and a real face may go on reacting.", "rev-vdW-DF2": 398.0, "r²SCAN+rVV10": 423.0, "RPBE": 423.0}, {"member": "Ni(iPr-amd)2", "note": "None up to 923 K in RPBE. Perhaps lower in rev-vdW-DF2, r²SCAN+rVV10 and optB88-vdW. The precursor's carbon has no sink in the model's main runs, so any that stays shuts the face, and limits the growth by assumption. A lack of deposition by the precursor alone, or a window's upper end, is therefore no sign that it's stable. In the other limit, if its carbon can also become graphite with no barrier, which may be too easy, the precursor alone still stops up to 650 °C in rev-vdW-DF2. Other residues, or fragments that don't reach bare C, can still shut the face, so that is no sign of stability either."}, {"member": "Ni(iPr-dad)2", "note": "None up to 923 K in RPBE. Perhaps lower in rev-vdW-DF2, r²SCAN+rVV10 and optB88-vdW. The precursor's carbon has no sink in the model's main runs, so any that stays shuts the face, and limits the growth by assumption. A lack of deposition by the precursor alone, or a window's upper end, is therefore no sign that it's stable. In the other limit, if its carbon can also become graphite with no barrier, which may be too easy, the precursor alone still stops up to 650 °C in rev-vdW-DF2. Other residues, or fragments that don't reach bare C, can still shut the face, so that is no sign of stability either."}, {"member": "Ni(tmeda)Cl2", "note": "None up to 923 K in RPBE. Perhaps lower in rev-vdW-DF2 and r²SCAN+rVV10. Any metal from the precursor by itself grows at this compound face's rates, though it would soon cover the face, so such growth may be false. As the precursor lands, a ligand already lets go of much of its hold on the metal, so its binding includes that, and its first barriers aren't those of the whole molecule. Whether a search finds such a form is partly chance, and can make similar precursors' binding differ by over 2 eV. The precursor's carbon has no sink in the model's main runs, so any that stays shuts the face, and limits the growth by assumption. A lack of deposition by the precursor alone, or a window's upper end, is therefore no sign that it's stable. In the other limit, if its carbon can also become graphite with no barrier, which may be too easy, the precursor alone first goes on depositing at 350 °C in rev-vdW-DF2. Only bare C atoms and chains become graphite, so any other fragments can jam the face, and delay that by over 100 K. Each functional takes free Ni(tmeda)Cl2 at its own lowest spin, with 0 unpaired electrons in rev-vdW-DF2, but 2 in r²SCAN+rVV10 and 2 in RPBE. On the face they all began from rev-vdW-DF2's spin, so one that favours another may bind it too weakly, by up to several tenths of an eV. Near or below the simulated amounts of C*, DFT's layers rebuild the face or react, so their saturation is unsure, and a real face may go on reacting.", "optB88-vdW": 348.0}, {"member": "NiCp(NO)", "note": "With shared crowding, 448 K. Any metal from the precursor by itself grows at this compound face's rates, though it would soon cover the face, so such growth may be false. As the precursor lands, a ligand already lets go of much of its hold on the metal, so its binding includes that, and its first barriers aren't those of the whole molecule. Whether a search finds such a form is partly chance, and can make similar precursors' binding differ by over 2 eV. The precursor's carbon has no sink in the model's main runs, so any that stays shuts the face, and limits the growth by assumption. A lack of deposition by the precursor alone, or a window's upper end, is therefore no sign that it's stable. In the other limit, if its carbon can also become graphite with no barrier, which may be too easy, the precursor alone still stops up to 650 °C in rev-vdW-DF2. Other residues, or fragments that don't reach bare C, can still shut the face, so that is no sign of stability either. Near or below the simulated amounts of O*, DFT's layers rebuild the face or react, so their saturation is unsure, and a real face may go on reacting.", "rev-vdW-DF2": 698.0, "r²SCAN+rVV10": 498.0, "optB88-vdW": 848.0, "RPBE": 798.0}]}, {"quantity": "the lowest temperature at which the precursor by itself goes on depositing if its carbon can also become graphite with no barrier, in K", "methods_and_checks": ["Our own mean-field simulations of thermal ALD on one face of the film, every 25 °C from 50 to 650 °C, with rate constants from plane-wave DFT: rev-vdW-DF2's structures and vibrations, and each functional's single points. Doses are 10 Pa of the precursor for 2 s and 100 Pa of each co-reactant for 10 s. optB88-vdW is close kin to rev-vdW-DF2, and RPBE has no dispersion, which can give a molecule a false barrier to landing. The model has only the film's own surface and buries free carbon only where a quantity says so, so it can miss the decomposition that ends a real window. It assumes that by-products never return, so that an uphill cycle can run, that a dose of Si or B limits itself, and that just one layer of a compound film can react in a cycle, and mixes freely. It also assumes that H and a co-reactant's own species don't crowd the precursor's, though in DFT's layers they do. Many windows rest on that, so a note gives rev-vdW-DF2's value with shared crowding where it differs. Each cycle has its own list of steps, whose choice can change a carbon-bearing precursor's growth hundreds of times, and decide whether there is any. A full layer can jam, since a step's products need their whole size in it, which can give a false lack of growth. Growth can be very sensitive to those sizes: making one residue 7% smaller cut one cycle's a hundredfold, and giving fragments that differ only in H their own sizes, in place of one, moved some onsets by over 200 K, in several functionals alike. Growth counts as the film's where it's near its composition, the precursor doesn't go on depositing with its residues, and no one foreign solid stays favoured, with over one atom a nm² of its foreign elements on the face, through all the doses (in unlimited growth, the precursor's) of the last cycle, or of most of the last ones where they swing. One usually is after some dose, so a real film may be impure. Growth doesn't count as self-limited where a longer dose of the precursor, or of a co-reactant with Al or Zn, was found to raise the deposit steeply, to several layers. All four functionals put every checked deposition from a halide, a carbonyl or RuO4 too far uphill, by about half of its enthalpy's mean size, so a lack of growth, or etching, may be false even where they agree. This model missed our pass mark against published processes (70% of each outcome right, and temperatures within 50 K, better than guessing their median and 75% in order). So did an earlier version, whose cases guided its changes. It ran at its own doses, on flat faces, and is fitted to no case, but wasn't built blind to any. Growth counted, self-limited or not, at any temperature that the paper tried, unless one foreign solid stayed favoured. The figures are rev-vdW-DF2's. Its new cases are too few for a pass. Of 6 processes that grew the metal, it grew it in 3, but all of those are just old cases with one more dose. In 6 that grew an oxide or a nitride, it grew no metal, but nothing else either. For 7 precursors, its temperatures of decomposition were a mean 219 K from the published ones (42% of the absolute temperature; +162 K with its sign), or 120 K (23%; +40 K) if their carbon can become graphite, against 85 K for guessing their median. Many of the published ones are only upper bounds, and one is disputed. On the old cases, which are no test of the changes, it grew the metal in 19 of the 24 that did (RPBE in 4, and rev-vdW-DF2 in 2 if every adsorbate crowds every other), and wrongly in 3 of the 11 that didn't. It was off by 78 K (16%; +58 K) in 18 lowest reported temperatures of growth, against 47 K for guessing, and by 267 K (50%; +255 K) in 8 of decomposition, or 126 K (24%; +37 K) with graphite, against 86 K. Temperatures outside 50 to 650 °C count as those ends, and without graphite 9 of the 15 precursors didn't decompose below 650 °C. Most of the processes that grew the metal burn the ligands of Ru, Rh or Ir, and none confirms the model's growth from a chloride, or of a silicide or an aluminide. The model also missed our pass mark on published processes for Co, Cu, Ni, Pt, W and four nitrides, with no silicide or aluminide among them. They were listed beforehand, but the model was then changed after runs on closely related cycles, and a few weren't calculated. In rev-vdW-DF2 it grew the metal in 13 of 15 that did (7 if every adsorbate crowds every other, and 4 in RPBE), though two of those were only a Cu precursor's own decomposition. The count stayed at 13 until more of nitrogen's steps were added, which made it 14, but that came after these results had been seen, so the gain is no test. It grew the metal in just 2 of 12 more that had been set aside as poorer tests. It grew a conducting nitride in 2 of 10 that did, and only from 450 °C. Of 28 that gave an oxide, another nitride or nothing, it wrongly grew the conductor in 11 (4 with that crowding), and nothing in 14. With O₂ or O₃ as the only co-reactant, all 12 processes of Co, Cu, Ni and W really gave oxides, but it gave the metal in 7. It was off by a mean 122 K (23% of the absolute temperature; +89 K with its sign) in 11 lowest reported temperatures of growth, most of all on the nitrides, against 79 K for guessing their median. In 11 temperatures of decomposition, many only bounds and none on Cu or Ni, it was off by 264 K (51%; +264 K), or 135 K (26%; +84 K) with graphite, against 66 K. Those figures count as 650 °C the 2 that didn't grow below that, and the 7 that didn't decompose (1 with graphite)."], "members": [{"member": "Ni(CH2CHCH2)2", "note": "With shared crowding, 823 K. Any metal from the precursor by itself grows at this compound face's rates, though it would soon cover the face, so such growth may be false. The precursor's carbon has no sink in the model's main runs, so any that stays shuts the face, and limits the growth by assumption. A lack of deposition by the precursor alone, or a window's upper end, is therefore no sign that it's stable. In the other limit, if its carbon can also become graphite with no barrier, which may be too easy, the precursor alone first goes on depositing at 575 °C in rev-vdW-DF2. Only bare C atoms and chains become graphite, so any other fragments can jam the face, and delay that by over 100 K.", "rev-vdW-DF2": 848.0, "r²SCAN+rVV10": 923.0, "optB88-vdW": 848.0, "RPBE": 873.0}, {"member": "Ni(CH2CHCH2)Cp", "note": "With shared crowding, 773 K. Any metal from the precursor by itself grows at this compound face's rates, though it would soon cover the face, so such growth may be false. As the precursor lands, a ligand already lets go of much of its hold on the metal, so its binding includes that, and its first barriers aren't those of the whole molecule. Whether a search finds such a form is partly chance, and can make similar precursors' binding differ by over 2 eV. The precursor's carbon has no sink in the model's main runs, so any that stays shuts the face, and limits the growth by assumption. A lack of deposition by the precursor alone, or a window's upper end, is therefore no sign that it's stable. In the other limit, if its carbon can also become graphite with no barrier, which may be too easy, the precursor alone first goes on depositing at 450 °C in rev-vdW-DF2. Only bare C atoms and chains become graphite, so any other fragments can jam the face, and delay that by over 100 K.", "rev-vdW-DF2": 723.0, "r²SCAN+rVV10": 723.0, "optB88-vdW": 698.0, "RPBE": 698.0}, {"member": "Ni(CO)4", "note": "Any metal from the precursor by itself grows at this compound face's rates, though it would soon cover the face, so such growth may be false. The precursor's carbon has no sink in the model's main runs, so any that stays shuts the face, and limits the growth by assumption. A lack of deposition by the precursor alone, or a window's upper end, is therefore no sign that it's stable. In the other limit, if its carbon can also become graphite with no barrier, which may be too easy, the precursor alone first goes on depositing at 125 °C in rev-vdW-DF2. Only bare C atoms and chains become graphite, so any other fragments can jam the face, and delay that by over 100 K. Near or below the simulated amounts of O*, DFT's layers rebuild the face or react, so their saturation is unsure, and a real face may go on reacting.", "rev-vdW-DF2": 398.0, "r²SCAN+rVV10": 448.0, "optB88-vdW": 373.0, "RPBE": 598.0}, {"member": "Ni(EtCp)2", "note": "No temperature can be given in RPBE. With shared crowding, none. The precursor's carbon has no sink in the model's main runs, so any that stays shuts the face, and limits the growth by assumption. A lack of deposition by the precursor alone, or a window's upper end, is therefore no sign that it's stable. In the other limit, if its carbon can also become graphite with no barrier, which may be too easy, the precursor alone first goes on depositing at 400 °C in rev-vdW-DF2. Only bare C atoms and chains become graphite, so any other fragments can jam the face, and delay that by over 100 K.", "rev-vdW-DF2": 673.0, "r²SCAN+rVV10": 723.0, "optB88-vdW": 673.0}, {"member": "Ni(Me-amd)2", "note": "Perhaps lower in rev-vdW-DF2. With shared crowding, 448 K. Any metal from the precursor by itself grows at this compound face's rates, though it would soon cover the face, so such growth may be false. As the precursor lands, a ligand already lets go of much of its hold on the metal, so its binding includes that, and its first barriers aren't those of the whole molecule. Whether a search finds such a form is partly chance, and can make similar precursors' binding differ by over 2 eV. The precursor's carbon has no sink in the model's main runs, so any that stays shuts the face, and limits the growth by assumption. A lack of deposition by the precursor alone, or a window's upper end, is therefore no sign that it's stable. In the other limit, if its carbon can also become graphite with no barrier, which may be too easy, the precursor alone first goes on depositing at 50 °C in rev-vdW-DF2. Only bare C atoms and chains become graphite, so any other fragments can jam the face, and delay that by over 100 K.", "r²SCAN+rVV10": 373.0, "optB88-vdW": 348.0, "RPBE": 348.0}, {"member": "Ni(acac)2", "note": "No temperature can be given in rev-vdW-DF2, r²SCAN+rVV10, optB88-vdW and RPBE. As the precursor lands, a ligand already lets go of much of its hold on the metal, so its binding includes that, and its first barriers aren't those of the whole molecule. Whether a search finds such a form is partly chance, and can make similar precursors' binding differ by over 2 eV. The precursor's carbon has no sink in the model's main runs, so any that stays shuts the face, and limits the growth by assumption. A lack of deposition by the precursor alone, or a window's upper end, is therefore no sign that it's stable. In the other limit, if its carbon can also become graphite with no barrier, which may be too easy, the precursor alone still stops up to 650 °C in rev-vdW-DF2. Other residues, or fragments that don't reach bare C, can still shut the face, so that is no sign of stability either. Near or below the simulated amounts of O*, DFT's layers rebuild the face or react, so their saturation is unsure, and a real face may go on reacting."}, {"member": "Ni(dmap)2", "note": "Perhaps lower in rev-vdW-DF2, r²SCAN+rVV10 and optB88-vdW. With shared crowding, 373 K. Any metal from the precursor by itself grows at this compound face's rates, though it would soon cover the face, so such growth may be false. As the precursor lands, a ligand already lets go of much of its hold on the metal, so its binding includes that, and its first barriers aren't those of the whole molecule. Whether a search finds such a form is partly chance, and can make similar precursors' binding differ by over 2 eV. The precursor's carbon has no sink in the model's main runs, so any that stays shuts the face, and limits the growth by assumption. A lack of deposition by the precursor alone, or a window's upper end, is therefore no sign that it's stable. In the other limit, if its carbon can also become graphite with no barrier, which may be too easy, the precursor alone first goes on depositing at 50 °C in rev-vdW-DF2. Only bare C atoms and chains become graphite, so any other fragments can jam the face, and delay that by over 100 K. Near or below the simulated amounts of O*, DFT's layers rebuild the face or react, so their saturation is unsure, and a real face may go on reacting.", "RPBE": 398.0}, {"member": "Ni(iPr-amd)2", "note": "No temperature can be given in rev-vdW-DF2, r²SCAN+rVV10, optB88-vdW and RPBE. The precursor's carbon has no sink in the model's main runs, so any that stays shuts the face, and limits the growth by assumption. A lack of deposition by the precursor alone, or a window's upper end, is therefore no sign that it's stable. In the other limit, if its carbon can also become graphite with no barrier, which may be too easy, the precursor alone still stops up to 650 °C in rev-vdW-DF2. Other residues, or fragments that don't reach bare C, can still shut the face, so that is no sign of stability either."}, {"member": "Ni(iPr-dad)2", "note": "No temperature can be given in rev-vdW-DF2, r²SCAN+rVV10, optB88-vdW and RPBE. The precursor's carbon has no sink in the model's main runs, so any that stays shuts the face, and limits the growth by assumption. A lack of deposition by the precursor alone, or a window's upper end, is therefore no sign that it's stable. In the other limit, if its carbon can also become graphite with no barrier, which may be too easy, the precursor alone still stops up to 650 °C in rev-vdW-DF2. Other residues, or fragments that don't reach bare C, can still shut the face, so that is no sign of stability either."}, {"member": "Ni(tmeda)Cl2", "note": "With shared crowding, 648 K. Any metal from the precursor by itself grows at this compound face's rates, though it would soon cover the face, so such growth may be false. As the precursor lands, a ligand already lets go of much of its hold on the metal, so its binding includes that, and its first barriers aren't those of the whole molecule. Whether a search finds such a form is partly chance, and can make similar precursors' binding differ by over 2 eV. The precursor's carbon has no sink in the model's main runs, so any that stays shuts the face, and limits the growth by assumption. A lack of deposition by the precursor alone, or a window's upper end, is therefore no sign that it's stable. In the other limit, if its carbon can also become graphite with no barrier, which may be too easy, the precursor alone first goes on depositing at 350 °C in rev-vdW-DF2. Only bare C atoms and chains become graphite, so any other fragments can jam the face, and delay that by over 100 K. Each functional takes free Ni(tmeda)Cl2 at its own lowest spin, with 0 unpaired electrons in rev-vdW-DF2, but 2 in r²SCAN+rVV10 and 2 in RPBE. On the face they all began from rev-vdW-DF2's spin, so one that favours another may bind it too weakly, by up to several tenths of an eV. Near or below the simulated amounts of C*, DFT's layers rebuild the face or react, so their saturation is unsure, and a real face may go on reacting.", "rev-vdW-DF2": 623.0, "r²SCAN+rVV10": 648.0, "optB88-vdW": 623.0, "RPBE": 848.0}, {"member": "NiCp(NO)", "note": "No temperature can be given in rev-vdW-DF2, r²SCAN+rVV10, optB88-vdW and RPBE. Any metal from the precursor by itself grows at this compound face's rates, though it would soon cover the face, so such growth may be false. As the precursor lands, a ligand already lets go of much of its hold on the metal, so its binding includes that, and its first barriers aren't those of the whole molecule. Whether a search finds such a form is partly chance, and can make similar precursors' binding differ by over 2 eV. The precursor's carbon has no sink in the model's main runs, so any that stays shuts the face, and limits the growth by assumption. A lack of deposition by the precursor alone, or a window's upper end, is therefore no sign that it's stable. In the other limit, if its carbon can also become graphite with no barrier, which may be too easy, the precursor alone still stops up to 650 °C in rev-vdW-DF2. Other residues, or fragments that don't reach bare C, can still shut the face, so that is no sign of stability either. Near or below the simulated amounts of O*, DFT's layers rebuild the face or react, so their saturation is unsure, and a real face may go on reacting."}]}, {"quantity": "the width of the film's window of self-limited growth up to 400 °C, in K (25 for each temperature in it)", "methods_and_checks": ["Our own mean-field simulations of thermal ALD on one face of the film, every 25 °C from 50 to 650 °C, with rate constants from plane-wave DFT: rev-vdW-DF2's structures and vibrations, and each functional's single points. Doses are 10 Pa of the precursor for 2 s and 100 Pa of each co-reactant for 10 s. optB88-vdW is close kin to rev-vdW-DF2, and RPBE has no dispersion, which can give a molecule a false barrier to landing. The model has only the film's own surface and buries free carbon only where a quantity says so, so it can miss the decomposition that ends a real window. It assumes that by-products never return, so that an uphill cycle can run, that a dose of Si or B limits itself, and that just one layer of a compound film can react in a cycle, and mixes freely. It also assumes that H and a co-reactant's own species don't crowd the precursor's, though in DFT's layers they do. Many windows rest on that, so a note gives rev-vdW-DF2's value with shared crowding where it differs. Each cycle has its own list of steps, whose choice can change a carbon-bearing precursor's growth hundreds of times, and decide whether there is any. A full layer can jam, since a step's products need their whole size in it, which can give a false lack of growth. Growth can be very sensitive to those sizes: making one residue 7% smaller cut one cycle's a hundredfold, and giving fragments that differ only in H their own sizes, in place of one, moved some onsets by over 200 K, in several functionals alike. Growth counts as the film's where it's near its composition, the precursor doesn't go on depositing with its residues, and no one foreign solid stays favoured, with over one atom a nm² of its foreign elements on the face, through all the doses (in unlimited growth, the precursor's) of the last cycle, or of most of the last ones where they swing. One usually is after some dose, so a real film may be impure. Growth doesn't count as self-limited where a longer dose of the precursor, or of a co-reactant with Al or Zn, was found to raise the deposit steeply, to several layers. All four functionals put every checked deposition from a halide, a carbonyl or RuO4 too far uphill, by about half of its enthalpy's mean size, so a lack of growth, or etching, may be false even where they agree. This model missed our pass mark against published processes (70% of each outcome right, and temperatures within 50 K, better than guessing their median and 75% in order). So did an earlier version, whose cases guided its changes. It ran at its own doses, on flat faces, and is fitted to no case, but wasn't built blind to any. Growth counted, self-limited or not, at any temperature that the paper tried, unless one foreign solid stayed favoured. The figures are rev-vdW-DF2's. Its new cases are too few for a pass. Of 6 processes that grew the metal, it grew it in 3, but all of those are just old cases with one more dose. In 6 that grew an oxide or a nitride, it grew no metal, but nothing else either. For 7 precursors, its temperatures of decomposition were a mean 219 K from the published ones (42% of the absolute temperature; +162 K with its sign), or 120 K (23%; +40 K) if their carbon can become graphite, against 85 K for guessing their median. Many of the published ones are only upper bounds, and one is disputed. On the old cases, which are no test of the changes, it grew the metal in 19 of the 24 that did (RPBE in 4, and rev-vdW-DF2 in 2 if every adsorbate crowds every other), and wrongly in 3 of the 11 that didn't. It was off by 78 K (16%; +58 K) in 18 lowest reported temperatures of growth, against 47 K for guessing, and by 267 K (50%; +255 K) in 8 of decomposition, or 126 K (24%; +37 K) with graphite, against 86 K. Temperatures outside 50 to 650 °C count as those ends, and without graphite 9 of the 15 precursors didn't decompose below 650 °C. Most of the processes that grew the metal burn the ligands of Ru, Rh or Ir, and none confirms the model's growth from a chloride, or of a silicide or an aluminide. The model also missed our pass mark on published processes for Co, Cu, Ni, Pt, W and four nitrides, with no silicide or aluminide among them. They were listed beforehand, but the model was then changed after runs on closely related cycles, and a few weren't calculated. In rev-vdW-DF2 it grew the metal in 13 of 15 that did (7 if every adsorbate crowds every other, and 4 in RPBE), though two of those were only a Cu precursor's own decomposition. The count stayed at 13 until more of nitrogen's steps were added, which made it 14, but that came after these results had been seen, so the gain is no test. It grew the metal in just 2 of 12 more that had been set aside as poorer tests. It grew a conducting nitride in 2 of 10 that did, and only from 450 °C. Of 28 that gave an oxide, another nitride or nothing, it wrongly grew the conductor in 11 (4 with that crowding), and nothing in 14. With O₂ or O₃ as the only co-reactant, all 12 processes of Co, Cu, Ni and W really gave oxides, but it gave the metal in 7. It was off by a mean 122 K (23% of the absolute temperature; +89 K with its sign) in 11 lowest reported temperatures of growth, most of all on the nitrides, against 79 K for guessing their median. In 11 temperatures of decomposition, many only bounds and none on Cu or Ni, it was off by 264 K (51%; +264 K), or 135 K (26%; +84 K) with graphite, against 66 K. Those figures count as 650 °C the 2 that didn't grow below that, and the 7 that didn't decompose (1 with graphite)."], "members": [{"member": "Ni(CH2CHCH2)2", "note": "Any metal from the precursor by itself grows at this compound face's rates, though it would soon cover the face, so such growth may be false. The precursor's carbon has no sink in the model's main runs, so any that stays shuts the face, and limits the growth by assumption. A lack of deposition by the precursor alone, or a window's upper end, is therefore no sign that it's stable. In the other limit, if its carbon can also become graphite with no barrier, which may be too easy, the precursor alone first goes on depositing at 575 °C in rev-vdW-DF2. Only bare C atoms and chains become graphite, so any other fragments can jam the face, and delay that by over 100 K.", "rev-vdW-DF2": 0.0, "r²SCAN+rVV10": 0.0, "optB88-vdW": 0.0, "RPBE": 0.0}, {"member": "Ni(CH2CHCH2)Cp", "note": "Any metal from the precursor by itself grows at this compound face's rates, though it would soon cover the face, so such growth may be false. As the precursor lands, a ligand already lets go of much of its hold on the metal, so its binding includes that, and its first barriers aren't those of the whole molecule. Whether a search finds such a form is partly chance, and can make similar precursors' binding differ by over 2 eV. The precursor's carbon has no sink in the model's main runs, so any that stays shuts the face, and limits the growth by assumption. A lack of deposition by the precursor alone, or a window's upper end, is therefore no sign that it's stable. In the other limit, if its carbon can also become graphite with no barrier, which may be too easy, the precursor alone first goes on depositing at 450 °C in rev-vdW-DF2. Only bare C atoms and chains become graphite, so any other fragments can jam the face, and delay that by over 100 K.", "rev-vdW-DF2": 0.0, "r²SCAN+rVV10": 0.0, "optB88-vdW": 0.0, "RPBE": 0.0}, {"member": "Ni(CO)4", "note": "Any metal from the precursor by itself grows at this compound face's rates, though it would soon cover the face, so such growth may be false. The precursor's carbon has no sink in the model's main runs, so any that stays shuts the face, and limits the growth by assumption. A lack of deposition by the precursor alone, or a window's upper end, is therefore no sign that it's stable. In the other limit, if its carbon can also become graphite with no barrier, which may be too easy, the precursor alone first goes on depositing at 125 °C in rev-vdW-DF2. Only bare C atoms and chains become graphite, so any other fragments can jam the face, and delay that by over 100 K. Near or below the simulated amounts of O*, DFT's layers rebuild the face or react, so their saturation is unsure, and a real face may go on reacting.", "rev-vdW-DF2": 0.0, "r²SCAN+rVV10": 0.0, "optB88-vdW": 0.0, "RPBE": 0.0}, {"member": "Ni(EtCp)2", "note": "The precursor's carbon has no sink in the model's main runs, so any that stays shuts the face, and limits the growth by assumption. A lack of deposition by the precursor alone, or a window's upper end, is therefore no sign that it's stable. In the other limit, if its carbon can also become graphite with no barrier, which may be too easy, the precursor alone first goes on depositing at 400 °C in rev-vdW-DF2. Only bare C atoms and chains become graphite, so any other fragments can jam the face, and delay that by over 100 K.", "rev-vdW-DF2": 0.0, "r²SCAN+rVV10": 0.0, "optB88-vdW": 0.0, "RPBE": 0.0}, {"member": "Ni(Me-amd)2", "note": "Any metal from the precursor by itself grows at this compound face's rates, though it would soon cover the face, so such growth may be false. As the precursor lands, a ligand already lets go of much of its hold on the metal, so its binding includes that, and its first barriers aren't those of the whole molecule. Whether a search finds such a form is partly chance, and can make similar precursors' binding differ by over 2 eV. The precursor's carbon has no sink in the model's main runs, so any that stays shuts the face, and limits the growth by assumption. A lack of deposition by the precursor alone, or a window's upper end, is therefore no sign that it's stable. In the other limit, if its carbon can also become graphite with no barrier, which may be too easy, the precursor alone first goes on depositing at 50 °C in rev-vdW-DF2. Only bare C atoms and chains become graphite, so any other fragments can jam the face, and delay that by over 100 K. Growth counts as self-limited at 425 to 475 °C in rev-vdW-DF2; 250 to 500 °C in r²SCAN+rVV10; 400 to 475 °C in optB88-vdW, though it's unlimited at a lower temperature. Only thresholds tell the two apart, so it may still rise in step with the dose.", "rev-vdW-DF2": 0.0, "r²SCAN+rVV10": 0.0, "optB88-vdW": 0.0, "RPBE": 0.0}, {"member": "Ni(acac)2", "note": "As the precursor lands, a ligand already lets go of much of its hold on the metal, so its binding includes that, and its first barriers aren't those of the whole molecule. Whether a search finds such a form is partly chance, and can make similar precursors' binding differ by over 2 eV. The precursor's carbon has no sink in the model's main runs, so any that stays shuts the face, and limits the growth by assumption. A lack of deposition by the precursor alone, or a window's upper end, is therefore no sign that it's stable. In the other limit, if its carbon can also become graphite with no barrier, which may be too easy, the precursor alone still stops up to 650 °C in rev-vdW-DF2. Other residues, or fragments that don't reach bare C, can still shut the face, so that is no sign of stability either. Near or below the simulated amounts of O*, DFT's layers rebuild the face or react, so their saturation is unsure, and a real face may go on reacting.", "rev-vdW-DF2": 0.0, "r²SCAN+rVV10": 0.0, "optB88-vdW": 0.0, "RPBE": 0.0}, {"member": "Ni(dmap)2", "note": "Any metal from the precursor by itself grows at this compound face's rates, though it would soon cover the face, so such growth may be false. As the precursor lands, a ligand already lets go of much of its hold on the metal, so its binding includes that, and its first barriers aren't those of the whole molecule. Whether a search finds such a form is partly chance, and can make similar precursors' binding differ by over 2 eV. The precursor's carbon has no sink in the model's main runs, so any that stays shuts the face, and limits the growth by assumption. A lack of deposition by the precursor alone, or a window's upper end, is therefore no sign that it's stable. In the other limit, if its carbon can also become graphite with no barrier, which may be too easy, the precursor alone first goes on depositing at 50 °C in rev-vdW-DF2. Only bare C atoms and chains become graphite, so any other fragments can jam the face, and delay that by over 100 K. Near or below the simulated amounts of O*, DFT's layers rebuild the face or react, so their saturation is unsure, and a real face may go on reacting.", "rev-vdW-DF2": 0.0, "r²SCAN+rVV10": 0.0, "optB88-vdW": 0.0, "RPBE": 0.0}, {"member": "Ni(iPr-amd)2", "note": "The precursor's carbon has no sink in the model's main runs, so any that stays shuts the face, and limits the growth by assumption. A lack of deposition by the precursor alone, or a window's upper end, is therefore no sign that it's stable. In the other limit, if its carbon can also become graphite with no barrier, which may be too easy, the precursor alone still stops up to 650 °C in rev-vdW-DF2. Other residues, or fragments that don't reach bare C, can still shut the face, so that is no sign of stability either.", "rev-vdW-DF2": 0.0, "r²SCAN+rVV10": 0.0, "optB88-vdW": 0.0, "RPBE": 0.0}, {"member": "Ni(iPr-dad)2", "note": "The precursor's carbon has no sink in the model's main runs, so any that stays shuts the face, and limits the growth by assumption. A lack of deposition by the precursor alone, or a window's upper end, is therefore no sign that it's stable. In the other limit, if its carbon can also become graphite with no barrier, which may be too easy, the precursor alone still stops up to 650 °C in rev-vdW-DF2. Other residues, or fragments that don't reach bare C, can still shut the face, so that is no sign of stability either.", "rev-vdW-DF2": 0.0, "r²SCAN+rVV10": 0.0, "optB88-vdW": 0.0, "RPBE": 0.0}, {"member": "Ni(tmeda)Cl2", "note": "Any metal from the precursor by itself grows at this compound face's rates, though it would soon cover the face, so such growth may be false. As the precursor lands, a ligand already lets go of much of its hold on the metal, so its binding includes that, and its first barriers aren't those of the whole molecule. Whether a search finds such a form is partly chance, and can make similar precursors' binding differ by over 2 eV. The precursor's carbon has no sink in the model's main runs, so any that stays shuts the face, and limits the growth by assumption. A lack of deposition by the precursor alone, or a window's upper end, is therefore no sign that it's stable. In the other limit, if its carbon can also become graphite with no barrier, which may be too easy, the precursor alone first goes on depositing at 350 °C in rev-vdW-DF2. Only bare C atoms and chains become graphite, so any other fragments can jam the face, and delay that by over 100 K. Each functional takes free Ni(tmeda)Cl2 at its own lowest spin, with 0 unpaired electrons in rev-vdW-DF2, but 2 in r²SCAN+rVV10 and 2 in RPBE. On the face they all began from rev-vdW-DF2's spin, so one that favours another may bind it too weakly, by up to several tenths of an eV. In rev-vdW-DF2 at 325 to 400 °C a dose converts or removes nearly all of the main solid in the one layer within reach, so with a deeper reach it might go on. Near or below the simulated amounts of C*, DFT's layers rebuild the face or react, so their saturation is unsure, and a real face may go on reacting.", "rev-vdW-DF2": 0.0, "r²SCAN+rVV10": 0.0, "optB88-vdW": 0.0, "RPBE": 0.0}, {"member": "NiCl2", "note": "For this halide the functionals may err downhill. rev-vdW-DF2's enthalpy of NiCl2(g) → Ni(s) + Cl2(g) at 25 °C is 0.29 eV, 63% under CCSD(T)'s 0.78 (which uses the metal's measured sublimation), and optB88-vdW's is near it. So their growth, above all by the precursor alone, may be false or begin too cold. Any metal from the precursor by itself grows at this compound face's rates, though it would soon cover the face, so such growth may be false. In rev-vdW-DF2 NiCl2's dose is over 10,000 times its vapour pressure at 50 to 275 °C, so it would probably just condense there. The model doesn't let it, so any growth there may be false. At 75 °C in rev-vdW-DF2; 75 °C in optB88-vdW the cycles don't settle, but swing, and their mean is given. Such swings need the model's uniform layer, and may not be real.", "rev-vdW-DF2": 0.0, "r²SCAN+rVV10": 0.0, "optB88-vdW": 0.0, "RPBE": 0.0}, {"member": "NiCp(NO)", "note": "Any metal from the precursor by itself grows at this compound face's rates, though it would soon cover the face, so such growth may be false. As the precursor lands, a ligand already lets go of much of its hold on the metal, so its binding includes that, and its first barriers aren't those of the whole molecule. Whether a search finds such a form is partly chance, and can make similar precursors' binding differ by over 2 eV. The precursor's carbon has no sink in the model's main runs, so any that stays shuts the face, and limits the growth by assumption. A lack of deposition by the precursor alone, or a window's upper end, is therefore no sign that it's stable. In the other limit, if its carbon can also become graphite with no barrier, which may be too easy, the precursor alone still stops up to 650 °C in rev-vdW-DF2. Other residues, or fragments that don't reach bare C, can still shut the face, so that is no sign of stability either. Near or below the simulated amounts of O*, DFT's layers rebuild the face or react, so their saturation is unsure, and a real face may go on reacting.", "rev-vdW-DF2": 0.0, "r²SCAN+rVV10": 0.0, "optB88-vdW": 0.0, "RPBE": 0.0}], "agreement": {"margin": 25.0, "all methods but RPBE": {"on_each_member's_sign": {"agree": 0, "disagree": 0, "too_close_to_tell": 12}, "on_each_pair's_order": {"agree": 0, "disagree": 0, "too_close_to_tell": 66}}, "all methods": {"on_each_member's_sign": {"agree": 0, "disagree": 0, "too_close_to_tell": 12}, "on_each_pair's_order": {"agree": 0, "disagree": 0, "too_close_to_tell": 66}}, "r²SCAN+rVV10 against rev-vdW-DF2": {"on_each_member's_sign": {"agree": 0, "disagree": 0, "too_close_to_tell": 12}, "on_each_pair's_order": {"agree": 0, "disagree": 0, "too_close_to_tell": 66}, "mean_difference": 0.0, "mean_absolute_difference_as_percent_of_the_mean_size": null, "mean_absolute_difference_in_changes_between_members_as_percent_of_their_mean_size": null}, "optB88-vdW against rev-vdW-DF2": {"on_each_member's_sign": {"agree": 0, "disagree": 0, "too_close_to_tell": 12}, "on_each_pair's_order": {"agree": 0, "disagree": 0, "too_close_to_tell": 66}, "mean_difference": 0.0, "mean_absolute_difference_as_percent_of_the_mean_size": null, "mean_absolute_difference_in_changes_between_members_as_percent_of_their_mean_size": null}, "RPBE against rev-vdW-DF2": {"on_each_member's_sign": {"agree": 0, "disagree": 0, "too_close_to_tell": 12}, "on_each_pair's_order": {"agree": 0, "disagree": 0, "too_close_to_tell": 66}, "mean_difference": 0.0, "mean_absolute_difference_as_percent_of_the_mean_size": null, "mean_absolute_difference_in_changes_between_members_as_percent_of_their_mean_size": null}}}]}